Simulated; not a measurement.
{"material": "amorphous Si₄₈Y₄₅Ti₇ oxynitride with 15% N", "family": "silicate, aluminate and oxynitride glasses", "design": {"Al": 0, "Mg": 0, "Sr": 0, "La": 0, "Y": 45, "Sc": 0, "Ta": 0, "Ti": 7, "nitrogen": 15}, "nominal_atomic_percent": {"Si": 18.11, "Y": 16.97, "Ti": 2.64, "O": 52.94, "N": 9.34}, "method": "One small cell of this glass, which a learned potential quenched from the melt. r²SCAN in the DFT code relaxed the atoms without spin, in a cell whose volume the potential had set, and HSE06 was run on the result. A gap lies between a cell's highest filled and lowest empty levels at Γ, so tail and defect states count. The formation energy is from the elements' crystals and O₂ and N₂ molecules, with no correction. The quench is many orders of magnitude faster than any real melt's, and the glass has no hydrogen or pores, so a deposited film may be denser or lighter. This composition may crystallise, unmix or lose nitrogen when it is really melted.", "check_against_measurements": "None of these values has been checked against measurements.", "atoms_in_the_cell": {"N": 8, "O": 43, "Si": 15, "Ti": 2, "Y": 14}, "shows_crystalline_order": false, "formation_energy_ev_per_atom": -3.024, "r2scan_gap_ev": 3.89, "hse06_gap_ev": 4.991, "relaxation": {"converged": true, "steps": 11, "energy_change_ev": -0.133, "largest_force_left_ev_per_angstrom": 0.052}, "structure_from_the_learned_potential": {"cubic_cell_side_angstrom": 10.305, "positions_angstrom": {"N": [[6.604, 10.122, 5.086], [4.255, 0.465, 3.442], [1.118, 6.092, 3.491], [3.149, 7.876, 9.664], [5.212, 2.83, 6.215], [6.987, 1.035, 2.105], [6.632, 6.235, 2.943], [7.757, 7.964, 8.026]], "O": [[1.212, 6.321, 8.613], [5.186, 6.142, 9.55], [5.759, 8.479, 10.098], [9.583, 10.27, 2.026], [7.648, 3.762, 6.626], [3.389, 3.28, 8.27], [8.812, 4.705, 3.631], [10.302, 3.44, 8.082], [4.952, 3.013, 2.063], [9.783, 1.994, 4.708], [1.589, 2.252, 10.262], [0.696, 8.792, 9.661], [2.276, 1.977, 2.659], [3.935, 5.857, 3.903], [4.33, 0.757, 7.923], [2.742, 4.844, 1.408], [2.172, 9.775, 1.672], [0.052, 8.172, 6.739], [8.068, 6.966, 0.66], [5.673, 5.696, 6.389], [8.658, 6.627, 5.413], [0.725, 0.94, 8.265], [3.836, 0.981, 0.632], [8.017, 9.982, 10.14], [6.16, 2.527, 10.105], [4.405, 7.234, 1.72], [1.703, 8.981, 4.656], [7.393, 3.698, 1.844], [2.488, 4.129, 4.959], [5.129, 8.459, 7.072], [9.383, 2.18, 10.168], [0.136, 5.013, 5.639], [2.912, 1.682, 6.014], [6.373, 3.949, 4.339], [2.544, 8.914, 7.147], [2.333, 6.735, 5.856], [5.184, 8.161, 4.082], [8.0, 5.303, 8.845], [1.088, 6.867, 1.005], [9.22, 7.193, 3.055], [7.358, 8.859, 2.27], [0.194, 4.295, 1.605], [7.919, 0.982, 7.646]], "Si": [[5.001, 6.837, 3.153], [6.354, 2.47, 1.427], [9.712, 5.864, 4.352], [8.063, 10.194, 1.425], [0.385, 2.276, 9.177], [3.986, 2.23, 7.203], [1.507, 8.251, 6.089], [7.833, 7.267, 2.206], [4.564, 7.432, 0.126], [1.52, 7.379, 9.786], [3.169, 0.673, 2.12], [6.179, 4.19, 6.035], [1.306, 5.407, 1.829], [7.288, 4.64, 3.158], [2.405, 5.684, 4.544]], "Ti": [[6.007, 10.022, 3.401], [7.128, 6.843, 9.358]], "Y": [[9.439, 9.594, 8.36], [7.8, 1.686, 5.553], [4.016, 2.808, 4.072], [3.964, 9.883, 5.682], [3.842, 6.802, 7.636], [9.618, 6.003, 7.438], [0.894, 2.919, 6.001], [0.125, 2.221, 2.014], [6.247, 9.948, 8.552], [7.869, 3.093, 8.801], [6.834, 7.759, 5.845], [2.507, 10.21, 9.429], [0.727, 8.557, 2.688], [3.603, 3.238, 0.208]]}}, "structure_relaxed_by_dft": {"cubic_cell_side_angstrom": 10.305, "positions_angstrom": {"N": [[6.538, 10.148, 5.087], [4.239, 0.463, 3.487], [1.096, 6.066, 3.485], [3.142, 7.894, 9.674], [5.214, 2.845, 6.223], [6.94, 0.983, 2.126], [6.628, 6.192, 2.882], [7.768, 7.964, 8.04]], "O": [[1.239, 6.335, 8.597], [5.182, 6.191, 9.504], [5.766, 8.506, 10.123], [9.558, 10.253, 2.042], [7.662, 3.755, 6.605], [3.417, 3.295, 8.316], [8.797, 4.689, 3.657], [10.303, 3.397, 8.079], [4.971, 3.011, 2.053], [9.785, 1.995, 4.68], [1.613, 2.211, 10.261], [0.695, 8.792, 9.682], [2.297, 2.0, 2.642], [3.921, 5.859, 3.861], [4.347, 0.784, 7.918], [2.734, 4.866, 1.394], [2.15, 9.806, 1.678], [0.07, 8.19, 6.774], [8.091, 6.971, 0.628], [5.7, 5.714, 6.364], [8.683, 6.681, 5.392], [0.737, 0.912, 8.276], [3.868, 0.963, 0.662], [8.017, 9.997, 10.152], [6.227, 2.465, 10.105], [4.415, 7.259, 1.705], [1.628, 8.979, 4.638], [7.421, 3.633, 1.861], [2.502, 4.142, 4.964], [5.143, 8.492, 7.101], [9.406, 2.147, 10.162], [0.109, 5.005, 5.634], [2.896, 1.721, 6.054], [6.364, 3.939, 4.33], [2.567, 8.893, 7.109], [2.323, 6.738, 5.829], [5.226, 8.122, 4.073], [7.99, 5.298, 8.827], [1.064, 6.852, 0.99], [9.204, 7.173, 3.025], [7.328, 8.822, 2.27], [0.187, 4.277, 1.6], [7.934, 0.985, 7.626]], "Si": [[5.013, 6.818, 3.129], [6.362, 2.427, 1.43], [9.703, 5.866, 4.343], [8.039, 10.167, 1.445], [0.404, 2.252, 9.182], [3.985, 2.272, 7.223], [1.501, 8.254, 6.071], [7.828, 7.248, 2.171], [4.572, 7.46, 0.111], [1.515, 7.38, 9.784], [3.179, 0.676, 2.141], [6.198, 4.2, 6.032], [1.285, 5.403, 1.822], [7.286, 4.616, 3.142], [2.402, 5.69, 4.528]], "Ti": [[5.964, 9.969, 3.403], [7.135, 6.829, 9.341]], "Y": [[9.43, 9.602, 8.385], [7.795, 1.693, 5.534], [4.06, 2.833, 4.075], [3.988, 9.963, 5.748], [3.82, 6.849, 7.641], [9.607, 6.022, 7.417], [0.878, 2.934, 5.993], [0.114, 2.215, 2.053], [6.244, 9.985, 8.621], [7.906, 3.087, 8.807], [6.827, 7.776, 5.852], [2.49, 10.23, 9.489], [0.706, 8.558, 2.651], [3.584, 3.236, 0.249]]}}, "run_times": ["a learned potential's quench at 7 K/ps in LAMMPS, 4 melts to a run, 4 runs (398 to 400 atoms): 2,670 to 4,145 s each on 4 vCPUs (AMD EPYC, Intel Xeon).", "a learned potential's quench of 6 small cells in LAMMPS (82 atoms): 272 s on 4 vCPUs (AMD EPYC).", "r²SCAN relaxation, 6 runs (77 to 82 atoms): 22 to 82 s each on 16 vCPUs (AMD EPYC, Intel Xeon).", "r²SCAN single point, 6 runs (77 to 82 atoms): 9 to 19 s each on 16 vCPUs (AMD EPYC, Intel Xeon).", "HSE06 single point, 6 runs (77 to 82 atoms): 22 to 34 s each on 16 vCPUs (AMD EPYC, Intel Xeon)."]}